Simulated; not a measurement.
{"material": "P6₃/mmc GaS(0001) on I4/mcm CsN₃(112)", "family": "junctions of semiconductors and insulators", "design": {"substrate": "CsN3", "film": "GaS", "fit": 1}, "method": "One abrupt interface between two stoichiometric slabs in vacuum, at 0 K, with the film strained to the substrate. Indices are on the axes of each space group's standard setting. Each crystal was relaxed beforehand in r²SCAN+rVV10 in VASP. The learned potential PET-MAD ranked its faces and endings, and with D3 chose the arrangement, and but for magnetic metals and some other magnets set the film's thinning and inner displacements and each slab's far face, which DFT holds as they are. r²SCAN+rVV10 in our DFT code (PAW, 480 eV, dipole correction) relaxed up to 6 Å on each side of the interface, and the same atoms of each slab alone, for up to three pairs of endings. The values are those of the pair with the highest work of separation less the cost of its two cuts, which is the potential's less what the bare slabs gain in DFT. Band edges are those of the unstrained bulk crystals in HSE06, plus any spin–orbit shift from r²SCAN in VASP, lined up by the atoms' potentials in each slab's middle, and followed to the interface along any field there.", "check_against_measurements": {"summary": "The valence offsets were compared with published measurements on 103 pairs, whatever face was measured, and the conduction offsets on 40, many of them derived from measured gaps. They were 0.91 and 0.93 eV off (root mean square). Half of the valence offsets were within 0.38 eV, but 19 missed by over 1 eV, and the worst by 3.9 eV. Sorted afterwards, those with a face that is said to be made neutral by a partly filled plane, or with a warning of a field, did no better than predicting no change, and those with a gap of over 6 eV were about 1.2 eV off. The work and the dipole are unchecked. About a fifth of the library was added after this comparison: most of its magnets, ordered alloys and semimetals, every crystal of over 24 atoms, and those with Pr, Nd or a noble gas.", "properties": {"valence offset": {"bar": "missed, with a mean error in a change of 0.92 eV, against a bar of 0.35 and 1.76 for predicting no change", "least_change_taken_as_resolved": "0.95 eV"}, "conduction offset": {"bar": "missed, with a mean error in a change of 0.70 eV, against a bar of 0.35 and 1.42 for predicting no change", "least_change_taken_as_resolved": "0.95 eV"}}}, "known_limit": "Our DFT code often warns that a k-mesh, which is shifted off Γ, lacks the crystal's symmetry. For 107 bulk crystals with that warning, the HSE06 gaps were within 0.1 eV of VASP's. Its effect on the slabs is untested.", "warnings": ["Nothing tests how far the two crystals would react in time, or whether this interface could be grown. Other faces, endings or oxygen contents can give very different values."], "caution": "Some of these results are doubtful; see the notes after them.", "substrate": {"formula": "CsN3", "space_group": "I4/mcm", "lattice_lengths_A": [6.496, 6.496, 7.977], "face": "(112)", "cells_in_the_ending": 1, "outer_planes_before_relaxing": "N, Cs₂N₄ at 0.8 Å, N at 1.6 Å", "on_the_relaxed_bare_face": "each element's outermost atom lies at a depth of 0.0 Å for N and 0.3 Å for Cs", "hse06_gap_eV": 5.4, "r2scan_rvv10_gap_without_spin_orbit_coupling_eV": 4.51, "spin_orbit_coupling_included": true, "bare_ionisation_energy_eV": 5.36, "bare_electron_affinity_eV": -0.04}, "film": {"formula": "GaS", "space_group": "P6_3/mmc", "lattice_lengths_A": [3.578, 3.578, 15.471], "face": "(0001)", "cells_in_the_ending": 1, "outer_planes_before_relaxing": "S, Ga at 1.1 Å", "on_the_relaxed_bare_face": "each element's outermost atom lies at a depth of 0.0 Å for S and 1.1 Å for Ga", "note": "The lattice lengths are the unstrained crystal's, and the bare levels the strained film's.", "hse06_gap_eV": 2.28, "r2scan_rvv10_gap_without_spin_orbit_coupling_eV": 1.82, "spin_orbit_coupling_included": true, "bare_ionisation_energy_eV": 6.08, "bare_electron_affinity_eV": 3.8}, "fit": "10 cells of GaS(0001) on 2 of CsN₃(112), with [1-100] along [11-1], in 111.8 Å² and 216 atoms; the film is strained by +2.7% and −1.8% in the plane and −0.1% along its normal", "values": {"valence_offset_eV": -0.36, "conduction_offset_eV": -3.48, "work_of_separation_J_per_m2": 0.23, "shortest_distance_across_A": 3.47, "interface_dipole_eV": 0.35, "alignment": "staggered (type II), with the lower conduction edge in GaS and the higher valence edge in CsN₃"}, "standard_errors": {}, "definitions": {"valence_offset_eV": "The film's valence edge less the substrate's.", "conduction_offset_eV": "The film's conduction edge less the substrate's.", "work_of_separation_J_per_m2": "The energy to part the interface into two relaxed slabs, with the film still strained.", "shortest_distance_across_A": "The shortest distance between an atom of the substrate and one of the film.", "interface_dipole_eV": "How far joining raises the film's levels against the substrate's, from where a common vacuum level puts them."}, "search": ["the learned potential PET-MAD, with D3's dispersion, relaxed 32 placings, and has a work of separation of 0.28 J/m² for this one", "CsN₃ ends, before relaxing and in one cell of its face, in N, Cs₂N₄ at 0.8 Å, N at 1.6 Å", "GaS ends, before relaxing and in one cell of its face, in S, Ga at 1.1 Å"], "other_endings": [], "bonding": "shortest distance across 3.47 Å (S–N, the film's atom first); contacts within 1.17 times their covalent radii and 0.7 Å of both atoms' shortest: S–Cs 7.2 per nm² at 3.69–3.80 Å", "structure": {"cell_A": [[6.084, 0.0, 0.0], [0.0, 18.375, 0.0], [0.0, 0.0, 51.84]], "symbols": "N Cs Cs N N N N N N Cs Cs N N N N N N Cs Cs N N N N N N Cs Cs N N N N N N Cs Cs N N N N N N Cs Cs N N N N N N Cs Cs N N N N N N Cs Cs N N N N N N Cs Cs N N N N N N Cs Cs N N N N N N Cs Cs N N N N N N Cs Cs N N N N N S Ga Ga S S Ga Ga S S Ga Ga S S Ga Ga S S Ga Ga S S Ga Ga S S Ga Ga S S Ga Ga S S Ga Ga S S Ga Ga S S Ga Ga S S Ga Ga S S Ga Ga S S Ga Ga S S Ga Ga S S Ga Ga S S Ga Ga S S Ga Ga S S Ga Ga S S Ga Ga S S Ga Ga S S Ga Ga S S Ga Ga S S Ga Ga S S Ga Ga S S Ga Ga S S Ga Ga S S Ga Ga S S Ga Ga S S Ga Ga S", "substrate_atoms": 96, "positions_from_the_learned_potential_A": [[1.76, 2.31, 6.72], [3.72, 4.63, 6.79], [3.72, 18.35, 6.78], [0.66, 2.31, 7.12], [0.68, 6.89, 6.86], [0.69, 5.72, 6.88], [0.68, 8.07, 6.84], [5.64, 2.3, 7.54], [4.2, 6.9, 9.01], [0.31, 0.02, 9.83], [0.3, 4.58, 9.84], [3.35, 6.9, 9.82], [3.35, 2.29, 9.81], [3.35, 1.11, 9.81], [3.34, 3.46, 9.81], [2.49, 6.89, 10.62], [0.87, 2.3, 12.1], [3.02, 4.59, 12.87], [3.02, 0.0, 12.87], [6.06, 2.3, 12.87], [6.06, 6.89, 12.87], [6.06, 5.71, 12.87], [6.06, 8.07, 12.87], [5.16, 2.3, 13.65], [3.48, 6.89, 15.11], [5.63, 0.0, 15.89], [5.63, 4.59, 15.89], [2.59, 6.89, 15.89], [2.59, 2.3, 15.89], [2.59, 1.11, 15.89], [2.59, 3.48, 15.89], [1.69, 6.89, 16.66], [0.14, 2.31, 18.09], [2.29, 4.62, 19.02], [2.2, 18.36, 18.95], [5.32, 2.3, 18.85], [5.28, 6.87, 18.85], [5.29, 5.7, 18.85], [5.28, 8.05, 18.84], [4.42, 2.29, 19.61], [3.54, 6.89, 21.84], [4.83, 0.05, 21.93], [5.41, 4.51, 21.93], [2.4, 6.89, 21.57], [2.07, 2.38, 21.94], [1.69, 1.27, 21.81], [2.43, 3.49, 22.07], [1.27, 6.88, 21.25], [1.76, 11.5, 6.72], [3.72, 13.82, 6.79], [3.72, 9.16, 6.78], [0.66, 11.49, 7.12], [0.68, 16.08, 6.86], [0.69, 14.91, 6.88], [0.68, 17.26, 6.84], [5.64, 11.49, 7.54], [4.2, 16.09, 9.01], [0.31, 9.21, 9.83], [0.3, 13.77, 9.84], [3.35, 16.08, 9.82], [3.35, 11.48, 9.81], [3.35, 10.3, 9.81], [3.34, 12.65, 9.81], [2.49, 16.08, 10.62], [0.87, 11.48, 12.1], [3.02, 13.78, 12.87], [3.02, 9.19, 12.87], [6.06, 11.48, 12.87], [6.06, 16.08, 12.87], [6.06, 14.89, 12.87], [6.06, 17.26, 12.87], [5.16, 11.48, 13.65], [3.48, 16.08, 15.11], [5.63, 9.19, 15.89], [5.63, 13.78, 15.89], [2.59, 16.08, 15.89], [2.59, 11.48, 15.89], [2.59, 10.3, 15.89], [2.59, 12.67, 15.89], [1.69, 16.08, 16.66], [0.13, 11.47, 18.09], [2.21, 13.8, 18.95], [2.28, 9.16, 19.01], [5.32, 11.48, 18.85], [5.24, 16.06, 18.87], [5.24, 14.89, 18.88], [5.23, 17.24, 18.86], [4.42, 11.49, 19.61], [2.91, 16.07, 21.17], [5.43, 9.26, 21.92], [4.83, 13.72, 21.93], [1.81, 16.07, 21.61], [2.07, 11.36, 21.93], [2.45, 10.26, 22.09], [1.68, 12.46, 21.77], [0.72, 16.07, 22.03], [0.51, 17.92, 45.12], [1.5, 1.38, 44.05], [1.5, 1.38, 41.6], [0.52, 17.92, 40.54], [1.49, 1.38, 37.38], [0.5, 17.91, 36.32], [0.5, 17.92, 33.88], [1.49, 1.38, 32.82], [0.52, 17.91, 29.66], [1.5, 1.38, 28.6], [1.49, 1.37, 26.16], [0.51, 17.92, 25.08], [0.51, 3.22, 45.12], [1.5, 5.06, 44.05], [1.5, 5.06, 41.6], [0.52, 3.22, 40.54], [1.49, 5.05, 37.38], [0.5, 3.21, 36.32], [0.5, 3.22, 33.88], [1.49, 5.05, 32.82], [0.52, 3.21, 29.66], [1.5, 5.05, 28.59], [1.5, 5.06, 26.14], [0.51, 3.21, 25.09], [3.56, 1.38, 45.12], [4.54, 3.22, 44.05], [4.54, 3.22, 41.6], [3.56, 1.38, 40.54], [4.53, 3.21, 37.38], [3.55, 1.38, 36.32], [3.55, 1.38, 33.88], [4.53, 3.22, 32.82], [3.56, 1.38, 29.66], [4.54, 3.21, 28.6], [4.53, 3.22, 26.17], [3.55, 1.38, 25.09], [0.51, 6.89, 45.12], [1.5, 8.73, 44.05], [1.5, 8.73, 41.6], [0.52, 6.89, 40.54], [1.49, 8.73, 37.38], [0.5, 6.89, 36.32], [0.5, 6.89, 33.88], [1.49, 8.73, 32.82], [0.52, 6.89, 29.66], [1.5, 8.72, 28.59], [1.5, 8.72, 26.14], [0.51, 6.89, 25.04], [3.56, 5.06, 45.12], [4.54, 6.89, 44.05], [4.54, 6.89, 41.6], [3.56, 5.06, 40.54], [4.53, 6.89, 37.38], [3.55, 5.05, 36.32], [3.55, 5.05, 33.88], [4.53, 6.89, 32.82], [3.56, 5.05, 29.66], [4.55, 6.89, 28.59], [4.54, 6.89, 26.15], [3.56, 5.05, 25.08], [0.51, 10.57, 45.12], [1.5, 12.41, 44.05], [1.5, 12.41, 41.6], [0.52, 10.57, 40.54], [1.49, 12.4, 37.38], [0.5, 10.56, 36.32], [0.5, 10.57, 33.88], [1.49, 12.4, 32.82], [0.52, 10.56, 29.66], [1.5, 12.4, 28.6], [1.49, 12.41, 26.16], [0.51, 10.57, 25.09], [3.56, 8.73, 45.12], [4.54, 10.57, 44.05], [4.54, 10.57, 41.6], [3.56, 8.73, 40.54], [4.53, 10.56, 37.38], [3.55, 8.73, 36.32], [3.55, 8.73, 33.88], [4.53, 10.57, 32.82], [3.56, 8.73, 29.66], [4.54, 10.56, 28.6], [4.53, 10.55, 26.17], [3.56, 8.72, 25.08], [0.51, 14.24, 45.12], [1.5, 16.08, 44.05], [1.5, 16.08, 41.6], [0.52, 14.24, 40.54], [1.49, 16.08, 37.38], [0.5, 14.24, 36.32], [0.5, 14.24, 33.88], [1.49, 16.08, 32.82], [0.52, 14.24, 29.66], [1.51, 16.08, 28.59], [1.5, 16.08, 26.14], [0.51, 14.23, 25.08], [3.56, 12.41, 45.12], [4.54, 14.24, 44.05], [4.54, 14.24, 41.6], [3.56, 12.41, 40.54], [4.53, 14.24, 37.38], [3.55, 12.4, 36.32], [3.55, 12.4, 33.88], [4.53, 14.24, 32.82], [3.56, 12.4, 29.66], [4.54, 14.24, 28.61], [4.54, 14.24, 26.16], [3.55, 12.4, 25.09], [3.56, 16.08, 45.12], [4.54, 17.92, 44.05], [4.54, 17.92, 41.6], [3.56, 16.08, 40.54], [4.53, 17.91, 37.38], [3.55, 16.08, 36.32], [3.55, 16.08, 33.88], [4.53, 17.92, 32.82], [3.56, 16.08, 29.66], [4.55, 17.91, 28.6], [4.54, 17.91, 26.16], [3.55, 16.08, 25.05]], "relaxed_positions_A": [[1.76, 2.31, 6.72], [3.72, 4.63, 6.79], [3.72, 18.35, 6.78], [0.66, 2.31, 7.12], [0.68, 6.89, 6.86], [0.69, 5.72, 6.88], [0.68, 8.07, 6.84], [5.64, 2.3, 7.54], [4.2, 6.9, 9.01], [0.31, 0.02, 9.83], [0.3, 4.58, 9.84], [3.35, 6.9, 9.82], [3.35, 2.29, 9.81], [3.35, 1.11, 9.81], [3.34, 3.46, 9.81], [2.49, 6.89, 10.62], [0.87, 2.3, 12.1], [3.02, 4.59, 12.87], [3.02, 0.0, 12.87], [6.06, 2.3, 12.87], [6.06, 6.89, 12.87], [6.06, 5.71, 12.87], [6.06, 8.07, 12.87], [5.16, 2.3, 13.65], [3.48, 6.89, 15.11], [5.63, 0.0, 15.89], [5.63, 4.59, 15.89], [2.59, 6.89, 15.89], [2.59, 2.3, 15.89], [2.59, 1.11, 15.89], [2.59, 3.48, 15.89], [1.69, 6.89, 16.66], [0.13, 2.33, 18.12], [2.26, 4.63, 18.98], [2.16, 18.35, 18.92], [5.29, 2.3, 18.85], [5.25, 6.88, 18.85], [5.25, 5.71, 18.85], [5.24, 8.06, 18.84], [4.36, 2.28, 19.58], [3.56, 6.89, 21.91], [4.77, 0.06, 21.84], [5.43, 4.48, 21.79], [2.43, 6.89, 21.59], [2.03, 2.4, 21.97], [1.59, 1.32, 21.82], [2.46, 3.49, 22.13], [1.3, 6.89, 21.25], [1.76, 11.5, 6.72], [3.72, 13.82, 6.79], [3.72, 9.16, 6.78], [0.66, 11.49, 7.12], [0.68, 16.08, 6.86], [0.69, 14.91, 6.88], [0.68, 17.26, 6.84], [5.64, 11.49, 7.54], [4.2, 16.09, 9.01], [0.31, 9.21, 9.83], [0.3, 13.77, 9.84], [3.35, 16.08, 9.82], [3.35, 11.48, 9.81], [3.35, 10.3, 9.81], [3.34, 12.65, 9.81], [2.49, 16.08, 10.62], [0.87, 11.48, 12.1], [3.02, 13.78, 12.87], [3.02, 9.19, 12.87], [6.06, 11.48, 12.87], [6.06, 16.08, 12.87], [6.06, 14.89, 12.87], [6.06, 17.26, 12.87], [5.16, 11.48, 13.65], [3.48, 16.08, 15.11], [5.63, 9.19, 15.89], [5.63, 13.78, 15.89], [2.59, 16.08, 15.89], [2.59, 11.48, 15.89], [2.59, 10.3, 15.89], [2.59, 12.67, 15.89], [1.69, 16.08, 16.66], [0.13, 11.45, 18.12], [2.16, 13.8, 18.91], [2.26, 9.14, 18.98], [5.29, 11.47, 18.85], [5.21, 16.07, 18.88], [5.21, 14.89, 18.88], [5.21, 17.25, 18.88], [4.36, 11.49, 19.58], [2.82, 16.07, 21.17], [5.43, 9.29, 21.79], [4.77, 13.71, 21.84], [1.73, 16.07, 21.64], [2.03, 11.35, 21.97], [2.47, 10.27, 22.14], [1.58, 12.43, 21.8], [0.65, 16.07, 22.1], [0.51, 17.92, 45.08], [1.5, 1.38, 44.01], [1.5, 1.38, 41.56], [0.51, 17.92, 40.5], [1.49, 1.37, 37.34], [0.5, 17.91, 36.28], [0.5, 17.91, 33.84], [1.49, 1.38, 32.78], [0.52, 17.91, 29.62], [1.5, 1.38, 28.56], [1.49, 1.37, 26.12], [0.51, 17.92, 25.05], [0.51, 3.22, 45.08], [1.5, 5.05, 44.01], [1.5, 5.05, 41.56], [0.51, 3.22, 40.5], [1.49, 5.05, 37.34], [0.5, 3.21, 36.28], [0.5, 3.21, 33.84], [1.49, 5.05, 32.78], [0.52, 3.21, 29.62], [1.5, 5.05, 28.55], [1.51, 5.06, 26.11], [0.51, 3.21, 25.06], [3.55, 1.38, 45.08], [4.54, 3.22, 44.01], [4.54, 3.22, 41.56], [3.56, 1.38, 40.5], [4.53, 3.21, 37.34], [3.54, 1.37, 36.28], [3.54, 1.38, 33.84], [4.53, 3.21, 32.78], [3.56, 1.37, 29.62], [4.54, 3.21, 28.56], [4.54, 3.23, 26.13], [3.56, 1.38, 25.07], [0.51, 6.89, 45.08], [1.5, 8.73, 44.01], [1.5, 8.73, 41.56], [0.51, 6.89, 40.5], [1.49, 8.72, 37.34], [0.5, 6.89, 36.28], [0.5, 6.89, 33.84], [1.49, 8.73, 32.78], [0.52, 6.89, 29.62], [1.5, 8.72, 28.55], [1.51, 8.72, 26.11], [0.51, 6.89, 25.03], [3.55, 5.05, 45.08], [4.54, 6.89, 44.01], [4.54, 6.89, 41.56], [3.56, 5.05, 40.5], [4.53, 6.89, 37.34], [3.54, 5.05, 36.28], [3.54, 5.05, 33.84], [4.53, 6.89, 32.78], [3.56, 5.05, 29.62], [4.55, 6.89, 28.55], [4.54, 6.89, 26.12], [3.56, 5.05, 25.05], [0.51, 10.57, 45.08], [1.5, 12.4, 44.01], [1.5, 12.4, 41.56], [0.51, 10.57, 40.5], [1.49, 12.4, 37.34], [0.5, 10.56, 36.28], [0.5, 10.56, 33.84], [1.49, 12.4, 32.78], [0.52, 10.56, 29.62], [1.5, 12.4, 28.56], [1.49, 12.4, 26.12], [0.51, 10.57, 25.06], [3.55, 8.73, 45.08], [4.54, 10.57, 44.01], [4.54, 10.57, 41.56], [3.56, 8.73, 40.5], [4.53, 10.56, 37.34], [3.54, 8.72, 36.28], [3.54, 8.73, 33.84], [4.53, 10.56, 32.78], [3.56, 8.72, 29.62], [4.54, 10.56, 28.56], [4.54, 10.55, 26.13], [3.56, 8.72, 25.05], [0.51, 14.24, 45.08], [1.5, 16.08, 44.01], [1.5, 16.08, 41.56], [0.51, 14.24, 40.5], [1.49, 16.07, 37.34], [0.5, 14.24, 36.28], [0.5, 14.24, 33.84], [1.49, 16.08, 32.78], [0.52, 14.24, 29.62], [1.5, 16.07, 28.55], [1.5, 16.07, 26.1], [0.51, 14.23, 25.05], [3.55, 12.4, 45.08], [4.54, 14.24, 44.01], [4.54, 14.24, 41.56], [3.56, 12.4, 40.5], [4.53, 14.24, 37.34], [3.54, 12.4, 36.28], [3.54, 12.4, 33.84], [4.53, 14.24, 32.78], [3.56, 12.4, 29.62], [4.54, 14.24, 28.57], [4.55, 14.24, 26.13], [3.56, 12.39, 25.07], [3.55, 16.08, 45.08], [4.54, 17.92, 44.01], [4.54, 17.92, 41.56], [3.56, 16.08, 40.5], [4.53, 17.91, 37.34], [3.54, 16.07, 36.28], [3.54, 16.08, 33.84], [4.53, 17.91, 32.78], [3.56, 16.07, 29.62], [4.54, 17.91, 28.57], [4.55, 17.91, 26.13], [3.56, 16.07, 25.04]], "largest_force_eV_per_A": 0.067}, "notes_on_the_results": {"warnings": ["The joined cell has rearranged, moving an atom of N in CsN₃ by 1.5 Å, and another search could end elsewhere.", "Alone, the slab of CsN₃ has rearranged, moving an atom of N by 1.5 Å, much as in the joined cell. Its bare levels are that slab's, and the work is measured against it."]}, "run_times": ["structure search with the learned potential PET-MAD and D3 (216 atoms): 573 s on 16 vCPUs (Intel Xeon).", "r²SCAN+rVV10 potentials and edges of a bulk crystal in our DFT code, 2 runs (8 atoms): 5 to 6 s each on 16 vCPUs (AMD EPYC).", "HSE06 band edges of a bulk crystal in our DFT code, 2 runs (8 atoms): 5 to 7 s each on 16 vCPUs (AMD EPYC).", "r²SCAN+rVV10 relaxation of a slab in our DFT code, 3 runs (96 to 216 atoms): 96 to 1,653 s each on 16 vCPUs (Intel Xeon).", "r²SCAN+rVV10 single point of a slab in our DFT code, 3 runs (96 to 216 atoms): 118 to 369 s each on 16 vCPUs (Intel Xeon)."]}